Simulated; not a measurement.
{"formula": "Ra3Ti2S7", "space_group": "I4/mmm", "property": "band gap", "method": {"name": "HSE06, without phonons or spin–orbit coupling, but for the values that name the coupling", "program": "dft", "known_error": "In our tests on 27 semiconductors to which it gave under 1 eV, HSE06 missed the measured gap by 0.2 eV on average."}, "notes": ["The change that spin–orbit coupling makes to the gap is from HSE06 made self-consistent with it.", "Coordinates of k are in the reciprocal axes of the conventional cell.", "The remaining notes are on the crystal's structure and ground state.", "Nearly all the compounds of Ra from which the hull is built are copies of like elements' compounds, so a missing competing phase is likelier than usual."], "structure": {"cell": {"a": 4.823, "c": 25.694}, "sites": [["Ra", "2a", 0, 0, 0], ["Ra", "4e", 0, 0, 0.1818], ["Ti", "4e", 0, 0, 0.403], ["S", "2b", 0, 0, 0.5], ["S", "4e", 0, 0, 0.3081], ["S", "8g", 0, 0.5, 0.0943]], "relaxed_in": "r²SCAN+rVV10", "starting_structure": "a guess, made by putting other elements into another crystal's structure, with its cell estimated from like compounds, by learned potentials and a fit to DFT's volumes"}, "values": {"band_gap_eV": 0.64, "gap_type": "indirect", "valence_top_at": "zone-boundary point k = (0.5, 0.5, 0)", "conduction_bottom_at": "Γ", "least_direct_gap_eV": 0.81, "least_direct_gap_at": "Γ", "band_gap_with_spin_orbit_eV": 0.63, "least_direct_gap_with_spin_orbit_eV": 0.7}, "ground_state": {"method": "r²SCAN+rVV10", "program": "dft", "energy_above_hull_meV_per_atom": 42, "band_gap_eV": 0.15, "band_gap_with_spin_orbit_eV": 0.15, "magnetic_order": "none"}, "notes_on_the_results": {"notes": ["The coupling changes the ground state's gap by at most a third, and on average narrows its direct gaps by under a third of the least one, so the bands are taken not to be inverted by it."]}, "run_times": {"this_property": ["HSE06 single point with band energies, 4 runs (12 atoms): from 28 s (64 k-points, bands at 3 k-points) to 41 s (49 k-points, bands at 3 k-points) on 32 vCPUs (Intel Xeon), summing to 2.1 min.", "HSE06 single point with band energies, 2 runs (12 atoms, 25 k-points): 21 s (bands at 4 k-points) and 26 s (bands at 3 k-points) on 16 vCPUs (Intel Xeon).", "HSE06 single point, 3 runs (12 atoms): from 16 s (25 k-points) to 35 s (49 k-points) on 16 vCPUs (Intel Xeon), summing to 81 s.", "HSE06+SOC single point with band energies, 2 runs (12 atoms, 49 k-points): 1.8 h (bands at 1 k-point) and 2.9 h (bands at 3 k-points) on 32 vCPUs (Intel Xeon).", "Together these used 152 vCPU-hours."]}}